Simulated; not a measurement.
{"subject": "Diffusion of Al's own atoms along the Σ5 (310)[001] symmetric tilt boundary of Al (fcc)", "series": ["Solutes and the host's own atoms diffusing along the Σ5 (310)[001] symmetric tilt boundary of Al (fcc), in which the moving element changes", "Diffusion of the host's own atoms along grain boundaries of Al (fcc), in which the boundary changes", "Diffusion of the host's own atoms along the Σ5 (310)[001] symmetric tilt boundary of metals, in which the host changes"], "method": "Plane-wave PAW r²SCAN, at a cutoff of 300 eV, with no spin–orbit coupling, zero-point energy, tunnelling or entropy. The periodic cell has 176 sites and one defect, 10.2 Å from its images. Its size is fixed, as are the atoms at its second boundary, 14.3 Å away. The perfect crystal's cell has 108 sites, and meshes that are about as dense. A learned potential proposed the defect's forms and the hops between them, some of several atoms at once, within about 4.5 Å of the boundary. An optimiser of ours then relaxed on r²SCAN's forces the forms that might be lowest, and the forms and saddles of the lowest routes, aiming at 0.03 eV/Å, on 4 k-points and with a Gaussian smearing of 0.25 eV. Those runs had no spin. Hops in which atoms pass from site to site in a ring round the cell were left out. Each relaxed hop was traced from end to end, in steps that move no atom by more than about 1 Å, so a short one may have no points but its ends and its top. No frequencies were calculated. Each energy is a single point on 19 k-points, with a search for lower electronic states, extrapolated from a smearing of 0.15 eV. There the program solves a few k-points and interpolates to the rest, and the search's trials take a coarser mesh. The other methods are such single points on r²SCAN's deciding structures, on 19 k-points, scaled to their own volume of Al: PBEsol (300 eV, lengths × 1.0048) and RPBE (300 eV, lengths × 1.0177). Lengths, charges and moments are r²SCAN's. A route is a chain of hops that carries the defect on without end, at least partly along the named direction, and its migration barrier is its highest point over that defect's lowest form. An activation energy adds the cost of forming that defect, with the host's atoms taken from or given to the perfect crystal.", "known_errors": "In random cases without a gap, a second search, twice as hard and on another potential, changed the easiest direction's value by 0.03 eV on average (2% of the mean value), and by over 0.1 eV in 4 of 32, and the other direction's by 0.02 eV on average (1% of the mean value), and by over 0.1 eV in 3 of 32. In tests, mostly of metals' grain boundaries, a new search in a cell of about twice the area changed the easiest direction's value by 0.15 eV on average (8% of the mean value), and by over 0.1 eV in 7 of 12, and the other direction's by 0.13 eV on average (6% of the mean value), and by over 0.1 eV in 3 of 11. One ordered boundary or interface at 0 K isn't a real one, which is more disordered and has many routes.", "lab_check": "This sort missed its lab check, of activation energies in metals. Differences between guests in one metal were off by 0.41 eV, or 148% of their measured size. Differences between metals' self-diffusion were off by 0.50 eV, or 54% of their measured size. Most guests' measurements are of the triple product, which includes segregation, and were compared with the route's top over the guest in the perfect crystal. The median of three of our higher-energy boundaries stood for a polycrystal. Each was taken in its easiest direction, though a real polycrystal needs the harder ones too.", "clean_boundary": {"method": "r²SCAN", "crystal": "fcc", "sigma": 5, "disorientation_deg": 36.87, "energy_J_m2": 0.631, "excess_volume_A": 0.43, "work_of_separation_J_m2": 1.7, "roomiest_hole_radius_A": 2.3, "roomiest_hole_radius_in_the_bulk_A": 2.0, "repeat_in_coincidence_cells": 1, "found_by": "A search of 11,416 trials on interatomic potentials, ranked by the learned PET-MAD, varied the grains' slide, the boundary's number of atoms and its repeat, at the crystal's composition. r²SCAN relaxed the lowest candidates, and this is the lowest of those that ended soundly, or the simplest that ties with it."}, "in_the_perfect_crystal": [{"defect": "the Al vacancy", "searched": {"PET-MAD": {"starts": 5, "forms": 1, "paths": 1}, "r²SCAN": {"forms": 1, "paths": 1}}, "forms": [{"form": "A", "emptiest_Al_site_before_it_was_emptied": {"neighbours_A": {"Al": [2.82, 2.82, 2.82, 2.82, 2.82, 2.82, 2.82, 2.82, 2.82, 2.82, 2.82, 2.82]}, "next_atom_beyond_those_A": 3.99, "Voronoi_volume_A3": 15.9}, "nearest_atom_to_that_site_now_A": 2.78, "over_the_lowest_form_eV": {"r²SCAN": 0.0}}], "formation_energy_eV": {"r²SCAN": 0.74, "PBEsol": 0.76, "RPBE": 0.65}, "main_hops": [{"hop": 1, "between_forms": ["A", "A"], "atoms_that_move_A": [["Al", 2.74]], "Al_at_the_top": {"neighbours_A": {"Al": [2.58, 2.59, 2.59, 2.59, 3.06, 3.06, 3.06, 3.06]}, "next_atom_beyond_those_A": 3.7, "Voronoi_volume_A3": 19.9}, "top_over_its_two_ends_eV": {"r²SCAN": [0.77, 0.77]}, "top_over_the_lowest_form_eV": {"r²SCAN": 0.77}}], "lowest_route_in_any_direction": {"hops_in_a_repeat": 1, "repeat_A": 2.83, "highest_hop": 1, "migration_barrier_eV": {"r²SCAN": 0.77, "PBEsol": 0.63, "RPBE": 0.6}}}, {"defect": "the Al interstitial", "searched": {"PET-MAD": {"starts": 32, "forms": 1, "paths": 62}, "r²SCAN": {"forms": 1, "paths": 1, "further_tops_looked_at": 1}}, "forms": [{"form": "A", "Al_atom_farthest_off_a_site": {"neighbours_A": {"Al": [2.35, 2.48, 2.49, 2.49, 2.49, 2.78, 2.93, 2.93, 2.94, 2.95]}, "next_atom_beyond_those_A": 4.03, "Voronoi_volume_A3": 14.0, "from_the_nearest_Al_site_A": 1.18}, "host_atoms_well_off_their_sites": 2, "over_the_lowest_form_eV": {"r²SCAN": 0.0}}], "formation_energy_eV": {"r²SCAN": 3.59, "PBEsol": 3.03, "RPBE": 2.84}, "main_hops": [{"hop": 1, "between_forms": ["A", "A"], "atoms_that_move_A": [["Al", 1.16], ["Al", 0.9], ["Al", 0.9]], "Al_at_the_top": {"neighbours_A": {"Al": [2.39, 2.39, 2.47, 2.47, 2.58, 2.58, 2.87, 2.88]}, "next_atom_beyond_those_A": 3.49, "Voronoi_volume_A3": 14.0}, "top_over_its_two_ends_eV": {"r²SCAN": [0.14, 0.14]}, "top_over_the_lowest_form_eV": {"r²SCAN": 0.14}}], "lowest_route_in_any_direction": {"hops_in_a_repeat": 2, "repeat_A": 3.99, "highest_hop": 1, "migration_barrier_eV": {"r²SCAN": 0.14, "PBEsol": 0.11, "RPBE": 0.11}}}], "at_the_boundary": [{"defect": "the Al vacancy", "searched": {"PET-MAD": {"starts": 40, "forms": 8, "paths": 29}, "r²SCAN": {"forms": 8, "paths": 3, "further_tops_looked_at": 5}}, "forms": [{"form": "A", "emptiest_Al_site_before_it_was_emptied": {"height_A": 1.29, "neighbours_A": {"Al": [2.57, 2.71, 2.73, 2.73, 2.77, 2.79, 2.83, 2.83, 2.97, 2.97]}, "next_atom_beyond_those_A": 3.87, "Voronoi_volume_A3": 16.9}, "nearest_atom_to_that_site_now_A": 2.26, "over_the_lowest_form_eV": {"r²SCAN": 0.0}}, {"form": "B", "emptiest_Al_site_before_it_was_emptied": {"height_A": 0.0, "neighbours_A": {"Al": [2.87, 2.87, 2.97, 2.97, 2.97, 2.97, 3.15, 3.15, 3.18, 3.18, 3.18, 3.18, 3.25, 3.25]}, "next_atom_beyond_those_A": 3.99, "Voronoi_volume_A3": 19.9}, "nearest_atom_to_that_site_now_A": 2.82, "over_the_lowest_form_eV": {"r²SCAN": 0.01}}, {"form": "C", "emptiest_Al_site_before_it_was_emptied": {"height_A": 1.79, "neighbours_A": {"Al": [2.74, 2.74, 2.8, 2.81, 2.81, 2.83, 2.83, 2.85, 2.85, 2.85, 3.15]}, "next_atom_beyond_those_A": 3.59, "Voronoi_volume_A3": 17.2}, "nearest_atom_to_that_site_now_A": 2.64, "over_the_lowest_form_eV": {"r²SCAN": 0.08}}, {"form": "D", "emptiest_Al_site_before_it_was_emptied": {"height_A": 3.03, "neighbours_A": {"Al": [2.73, 2.73, 2.8, 2.81, 2.81, 2.84, 2.84, 2.85, 2.85, 2.86, 2.86, 3.25]}, "next_atom_beyond_those_A": 3.95, "Voronoi_volume_A3": 16.3}, "nearest_atom_to_that_site_now_A": 2.4, "over_the_lowest_form_eV": {"r²SCAN": 0.12}}, {"form": "E", "emptiest_Al_site_before_it_was_emptied": {"height_A": 2.37, "neighbours_A": {"Al": [2.71, 2.73, 2.81, 2.81, 2.81, 2.81, 2.85, 2.85, 2.86, 2.87, 3.18, 3.18]}, "next_atom_beyond_those_A": 3.99, "Voronoi_volume_A3": 16.6}, "nearest_atom_to_that_site_now_A": 2.5, "over_the_lowest_form_eV": {"r²SCAN": 0.12}}, {"form": "F", "emptiest_Al_site_before_it_was_emptied": {"height_A": 4.3, "neighbours_A": {"Al": [2.8, 2.8, 2.81, 2.81, 2.82, 2.82, 2.84, 2.84, 2.84, 2.84, 2.85, 2.85]}, "next_atom_beyond_those_A": 3.99, "Voronoi_volume_A3": 16.0}, "nearest_atom_to_that_site_now_A": 2.68, "over_the_lowest_form_eV": {"r²SCAN": 0.22}}], "formation_energy_eV": {"r²SCAN": 0.58, "PBEsol": 0.61, "RPBE": 0.54}, "main_hops": [{"hop": 1, "between_forms": ["A", "E"], "atoms_that_move_A": [["Al", 2.33]], "Al_at_the_top": {"height_A": 1.32, "neighbours_A": {"Al": [2.67, 2.68, 2.68, 2.76, 2.76, 2.99, 3.17]}, "next_atom_beyond_those_A": 3.48, "Voronoi_volume_A3": 20.8}, "top_over_its_two_ends_eV": {"r²SCAN": [0.19, 0.07]}, "top_over_the_lowest_form_eV": {"r²SCAN": 0.19}}, {"hop": 2, "between_forms": ["A", "C"], "atoms_that_move_A": [["Al", 2.83]], "Al_at_the_top": {"height_A": 1.14, "neighbours_A": {"Al": [2.59, 2.63, 2.68, 2.79, 2.82, 2.89, 3.13]}, "next_atom_beyond_those_A": 3.37, "Voronoi_volume_A3": 20.2}, "top_over_its_two_ends_eV": {"r²SCAN": [0.38, 0.3]}, "top_over_the_lowest_form_eV": {"r²SCAN": 0.38}}, {"hop": 3, "between_forms": ["E", "C"], "atoms_that_move_A": [["Al", 2.68]], "Al_at_the_top": {"height_A": 1.97, "neighbours_A": {"Al": [2.61, 2.62, 2.74, 2.78, 2.86, 2.86, 2.92]}, "next_atom_beyond_those_A": 3.33, "Voronoi_volume_A3": 20.3}, "top_over_its_two_ends_eV": {"r²SCAN": [0.37, 0.41]}, "top_over_the_lowest_form_eV": {"r²SCAN": 0.49}}], "lowest_route_along_[001]": {"hops_in_a_repeat": 2, "repeat_A": {"[001]": 3.99, "[1-30]": 0.0}, "highest_hop": 2, "migration_barrier_eV": {"r²SCAN": 0.38, "PBEsol": 0.31, "RPBE": 0.29}}, "lowest_route_along_[1-30]": {"hops_in_a_repeat": 3, "repeat_A": {"[001]": 3.99, "[1-30]": 6.32}, "highest_hop": 3, "migration_barrier_eV": {"r²SCAN": 0.49, "PBEsol": 0.49, "RPBE": 0.42}}}, {"defect": "the Al interstitial", "searched": {"PET-MAD": {"starts": 93, "forms": 16, "paths": 249}, "r²SCAN": {"forms": 7, "paths": 5, "further_tops_looked_at": 28}}, "forms": [{"form": "A", "Al_atom_farthest_off_a_site": {"height_A": 0.12, "neighbours_A": {"Al": [2.56, 2.59, 2.61, 2.62, 2.63, 2.64, 2.64, 2.84, 2.84, 2.96, 3.29]}, "next_atom_beyond_those_A": 4.17, "Voronoi_volume_A3": 14.5, "from_the_nearest_Al_site_A": 2.18}, "host_atoms_well_off_their_sites": 1, "over_the_lowest_form_eV": {"r²SCAN": 0.0}}, {"form": "B", "Al_atom_farthest_off_a_site": {"height_A": 0.04, "neighbours_A": {"Al": [2.57, 2.59, 2.6, 2.63, 2.63, 2.63, 2.63, 2.83, 2.83, 3.04, 3.17]}, "next_atom_beyond_those_A": 4.16, "Voronoi_volume_A3": 14.5, "from_the_nearest_Al_site_A": 2.18}, "host_atoms_well_off_their_sites": 1, "over_the_lowest_form_eV": {"r²SCAN": 0.01}}, {"form": "C", "Al_atom_farthest_off_a_site": {"height_A": 0.61, "neighbours_A": {"Al": [2.59, 2.59, 2.61, 2.66, 2.78, 2.79, 2.83, 3.0, 3.02, 3.15]}, "next_atom_beyond_those_A": 3.5, "Voronoi_volume_A3": 16.7, "from_the_nearest_Al_site_A": 1.57}, "host_atoms_well_off_their_sites": 2, "over_the_lowest_form_eV": {"r²SCAN": 0.19}}, {"form": "D", "Al_atom_farthest_off_a_site": {"height_A": 0.5, "neighbours_A": {"Al": [2.64, 2.68, 2.68, 2.69, 2.75, 2.78, 2.79, 2.79, 2.86, 2.95]}, "next_atom_beyond_those_A": 3.81, "Voronoi_volume_A3": 16.3, "from_the_nearest_Al_site_A": 2.08}, "host_atoms_well_off_their_sites": 5, "over_the_lowest_form_eV": {"r²SCAN": 0.25}}, {"form": "E", "Al_atom_farthest_off_a_site": {"height_A": 1.84, "neighbours_A": {"Al": [2.61, 2.67, 2.67, 2.71, 2.75, 2.83, 2.84, 2.92, 2.94, 3.13]}, "next_atom_beyond_those_A": 3.45, "Voronoi_volume_A3": 17.0, "from_the_nearest_Al_site_A": 1.5}, "host_atoms_well_off_their_sites": 4, "over_the_lowest_form_eV": {"r²SCAN": 0.28}}, {"form": "F", "Al_atom_farthest_off_a_site": {"height_A": 0.65, "neighbours_A": {"Al": [2.63, 2.66, 2.68, 2.79, 2.79, 2.82, 2.84, 2.84, 2.89, 2.92]}, "next_atom_beyond_those_A": 3.37, "Voronoi_volume_A3": 16.7, "from_the_nearest_Al_site_A": 1.64}, "host_atoms_well_off_their_sites": 8, "over_the_lowest_form_eV": {"r²SCAN": 0.42}}], "formation_energy_eV": {"r²SCAN": 0.47, "PBEsol": 0.37, "RPBE": 0.36}, "main_hops": [{"hop": 1, "between_forms": ["B", "A"], "atoms_that_move_A": [["Al", 0.3]], "Al_at_the_top": {"height_A": 0.02, "neighbours_A": {"Al": [2.6, 2.69, 2.69, 2.86, 2.89, 3.11, 3.12, 3.14, 3.15, 3.35, 3.35, 3.35, 3.36, 3.37, 3.37]}, "next_atom_beyond_those_A": 4.04, "Voronoi_volume_A3": 18.7}, "top": "Its higher end, as no barrier was found between the two.", "top_over_its_two_ends_eV": {"r²SCAN": [0.0, 0.01]}, "top_over_the_lowest_form_eV": {"r²SCAN": 0.01}}, {"hop": 2, "between_forms": ["B", "A"], "atoms_that_move_A": [["Al", 2.2], ["Al", 2.19]], "Al_at_the_top": {"height_A": 0.62, "neighbours_A": {"Al": [2.59, 2.59, 2.6, 2.66, 2.78, 2.79, 2.82, 3.0, 3.02, 3.15]}, "next_atom_beyond_those_A": 3.5, "Voronoi_volume_A3": 16.6}, "top_over_its_two_ends_eV": {"r²SCAN": [0.21, 0.22]}, "top_over_the_lowest_form_eV": {"r²SCAN": 0.22}}, {"hop": 3, "between_forms": ["B", "A"], "atoms_that_move_A": [["Al", 2.65], ["Al", 2.31], ["Al", 2.15]], "Al_at_the_top": {"height_A": 1.16, "neighbours_A": {"Al": [2.6, 2.61, 2.61, 2.64, 2.64, 2.69, 2.84, 3.07]}, "next_atom_beyond_those_A": 3.28, "Voronoi_volume_A3": 17.2}, "top_over_its_two_ends_eV": {"r²SCAN": [0.54, 0.55]}, "top_over_the_lowest_form_eV": {"r²SCAN": 0.55}}], "lowest_route_along_[001]": {"hops_in_a_repeat": 2, "repeat_A": {"[001]": 4.0, "[1-30]": 0.0}, "highest_hop": 2, "migration_barrier_eV": {"r²SCAN": 0.22, "PBEsol": 0.18, "RPBE": 0.16}}, "lowest_route_along_[1-30]": {"hops_in_a_repeat": 2, "repeat_A": {"[001]": 4.0, "[1-30]": 6.32}, "highest_hop": 3, "migration_barrier_eV": {"r²SCAN": 0.55, "PBEsol": 0.52, "RPBE": 0.45}}}], "result": {"in the perfect crystal": {"carried_in_r²SCAN_by": "the Al vacancy", "activation_energy_eV": {"r²SCAN": 1.52, "PBEsol": 1.39, "RPBE": 1.24}}, "along [001]": {"carried_in_r²SCAN_by": "the Al interstitial", "activation_energy_eV": {"r²SCAN": 0.69, "PBEsol": 0.55, "RPBE": 0.52}}, "along [1-30]": {"carried_in_r²SCAN_by": "the Al interstitial", "activation_energy_eV": {"r²SCAN": 1.02, "PBEsol": 0.89, "RPBE": 0.81}}, "easiest_direction_less_the_perfect_crystal_eV": {"r²SCAN": -0.83, "PBEsol": -0.84, "RPBE": -0.72}, "agreement": "The methods agree on the sign. In r²SCAN, PBEsol and RPBE the activation energy is lower along the boundary. They span 0.12 eV, or 14% of the largest.", "log10_rates": {"about": "The common logarithm of (kT/h) exp(−E/kT), per second, with that activation energy as E. The prefactor is assumed, and entropies and correlation are left out, so it may be off by a few powers of ten.", "at_100_C": {"easiest direction": {"r²SCAN": 3.6, "PBEsol": 5.5, "RPBE": 5.9, "spread": 2.3}, "perfect crystal": {"r²SCAN": -7.6, "PBEsol": -5.9, "RPBE": -3.9, "spread": 3.7}}, "at_400_C": {"easiest direction": {"r²SCAN": 8.0, "PBEsol": 9.0, "RPBE": 9.3, "spread": 1.3}, "perfect crystal": {"r²SCAN": 1.8, "PBEsol": 2.7, "RPBE": 3.9, "spread": 2.1}}}}, "structures": {"of": "the Al interstitial, at the boundary, relaxed in r²SCAN", "cell_A": [[7.9893, 6.3161, 0.0], [-7.9893, 6.3161, 0.0], [0.0, 0.0, 28.652]], "boundary_at_z_A": 14.33, "symbols": "Al Al Al Al Al Al Al Al Al Al Al Al Al Al Al Al Al Al Al Al Al Al Al Al Al Al Al Al Al Al Al Al Al Al Al Al Al Al Al Al Al Al Al Al Al Al Al Al Al Al Al Al Al Al Al Al Al Al Al Al Al Al Al Al Al Al Al Al Al Al Al Al Al Al Al Al Al Al Al Al Al Al Al Al Al Al Al Al Al Al Al Al Al Al Al Al Al Al Al Al Al Al Al Al Al Al Al Al Al Al Al Al Al Al Al Al Al Al Al Al Al Al Al Al Al Al Al Al Al Al Al Al Al Al Al Al Al Al Al Al Al Al Al Al Al Al Al Al Al Al Al Al Al Al Al Al Al Al Al Al Al Al Al Al Al Al Al Al Al Al Al Al Al Al Al Al Al", "lowest_form_A": [[-1.0, 7.19, 0.0], [-3.0, 9.24, 0.0], [-3.0, 11.72, 1.29], [-1.0, 9.78, 1.79], [-1.0, 9.78, 26.86], [-3.0, 11.72, 27.37], [3.0, 0.87, 0.0], [1.0, 2.93, 0.0], [1.0, 5.41, 1.29], [3.0, 3.46, 1.79], [3.0, 3.46, 26.86], [1.0, 5.41, 27.37], [3.0, 7.19, 0.0], [1.0, 9.24, 0.0], [1.0, 11.72, 1.29], [3.0, 9.78, 1.79], [3.0, 9.78, 26.86], [1.0, 11.72, 27.37], [6.99, 7.19, 0.0], [4.99, 9.24, 0.0], [4.99, 11.72, 1.29], [6.99, 9.78, 1.79], [6.99, 9.78, 26.86], [4.99, 11.72, 27.37], [-3.0, 7.89, 2.37], [-1.0, 12.35, 3.03], [-3.0, 10.41, 3.72], [-1.0, 8.53, 4.29], [-2.99, 6.64, 4.93], [-0.99, 11.07, 5.56], [-2.99, 9.16, 6.2], [-1.0, 7.27, 6.82], [-2.99, 11.7, 7.43], [-0.98, 9.8, 8.08], [-2.99, 7.9, 8.74], [-1.01, 12.32, 9.32], [-2.99, 10.47, 9.92], [-0.98, 8.55, 10.58], [-2.98, 6.68, 11.4], [-0.94, 11.09, 11.91], [-2.98, 7.62, 14.21], [-0.68, 7.18, 13.02], [-2.98, 11.79, 14.33], [-1.02, 9.67, 14.31], [-0.82, 7.17, 15.66], [-2.99, 9.22, 16.27], [-0.98, 11.03, 16.73], [-2.99, 6.59, 17.33], [-0.99, 8.5, 18.08], [-2.99, 10.41, 18.71], [-1.0, 12.28, 19.32], [-2.99, 7.85, 19.92], [-0.99, 9.76, 20.58], [-2.99, 11.67, 21.21], [-1.0, 7.24, 21.83], [-2.99, 9.14, 22.46], [-1.0, 11.04, 23.09], [-2.99, 6.62, 23.72], [-1.0, 8.52, 24.37], [-2.99, 10.4, 24.94], [-1.0, 12.34, 25.62], [-3.0, 7.88, 26.28], [1.0, 1.57, 2.37], [2.99, 6.03, 3.03], [1.0, 4.1, 3.71], [3.0, 2.22, 4.29], [1.0, 0.33, 4.93], [3.0, 4.75, 5.56], [1.0, 2.86, 6.19], [3.01, 0.96, 6.82], [1.0, 5.38, 7.46], [3.0, 3.48, 8.08], [1.0, 1.59, 8.7], [3.02, 6.01, 9.32], [1.0, 4.11, 9.98], [3.0, 2.23, 10.58], [0.96, 0.31, 11.14], [2.96, 4.77, 11.91], [1.0, 2.9, 12.49], [2.7, 0.86, 13.03], [1.05, 5.36, 14.43], [3.04, 3.35, 14.32], [2.84, 0.85, 15.66], [1.01, 2.83, 16.16], [2.99, 4.71, 16.73], [0.97, 0.26, 17.45], [3.0, 2.19, 18.08], [1.01, 4.07, 18.66], [3.01, 5.96, 19.32], [1.0, 1.54, 19.95], [3.0, 3.45, 20.58], [1.0, 5.35, 21.19], [3.0, 0.92, 21.83], [1.0, 2.83, 22.46], [2.99, 4.73, 23.09], [1.0, 0.31, 23.72], [3.0, 2.2, 24.37], [1.0, 4.08, 24.94], [3.0, 6.02, 25.62], [1.0, 1.57, 26.28], [1.0, 7.89, 2.37], [3.0, 12.34, 3.03], [1.0, 10.42, 3.71], [3.0, 8.53, 4.28], [1.0, 6.65, 4.93], [3.0, 11.07, 5.56], [1.0, 9.17, 6.19], [3.0, 7.28, 6.81], [1.01, 11.7, 7.46], [3.01, 9.8, 8.09], [1.01, 7.91, 8.7], [3.02, 12.33, 9.37], [1.01, 10.42, 9.98], [3.03, 8.55, 10.58], [1.06, 6.62, 11.14], [3.01, 11.07, 11.93], [1.02, 9.21, 12.49], [2.96, 7.21, 13.03], [0.96, 11.67, 14.44], [2.96, 9.63, 14.33], [3.0, 7.18, 15.63], [1.0, 9.15, 16.16], [2.99, 11.01, 16.74], [1.04, 6.57, 17.45], [3.0, 8.5, 18.08], [1.0, 10.38, 18.67], [3.01, 12.28, 19.29], [1.0, 7.86, 19.95], [3.0, 9.77, 20.57], [1.0, 11.66, 21.19], [3.0, 7.24, 21.84], [1.0, 9.14, 22.46], [3.0, 11.04, 23.09], [1.0, 6.62, 23.72], [3.0, 8.52, 24.37], [1.0, 10.4, 24.94], [3.0, 12.34, 25.62], [1.0, 7.88, 26.28], [4.99, 7.89, 2.37], [6.99, 12.35, 3.03], [5.0, 10.42, 3.72], [6.99, 8.54, 4.28], [4.99, 6.65, 4.92], [6.99, 11.07, 5.56], [5.0, 9.17, 6.2], [7.0, 7.28, 6.81], [5.0, 11.7, 7.47], [6.99, 9.8, 8.09], [5.0, 7.91, 8.73], [6.98, 12.33, 9.37], [5.0, 10.46, 10.04], [6.98, 8.55, 10.59], [5.01, 6.6, 11.3], [7.0, 11.07, 11.93], [5.0, 9.16, 12.54], [7.06, 7.21, 13.03], [5.0, 11.37, 14.61], [7.05, 9.63, 14.33], [7.01, 7.19, 15.63], [5.0, 9.07, 16.18], [7.01, 11.01, 16.74], [5.0, 6.55, 17.39], [6.99, 8.51, 18.08], [5.0, 10.4, 18.65], [6.98, 12.28, 19.29], [5.0, 7.86, 19.93], [6.99, 9.77, 20.57], [5.0, 11.66, 21.19], [6.99, 7.24, 21.84], [5.0, 9.14, 22.45], [6.99, 11.04, 23.09], [5.0, 6.63, 23.73], [6.99, 8.52, 24.37], [5.0, 10.4, 24.94], [6.99, 12.34, 25.62], [4.99, 7.88, 26.29], [5.0, 3.07, 12.36]], "top_of_the_easiest_route_A": [[-1.0, 7.19, 0.0], [-3.0, 9.24, 0.0], [-3.0, 11.72, 1.29], [-1.0, 9.78, 1.79], [-1.0, 9.78, 26.86], [-3.0, 11.72, 27.37], [3.0, 0.87, 0.0], [1.0, 2.93, 0.0], [1.0, 5.41, 1.29], [3.0, 3.46, 1.79], [3.0, 3.46, 26.86], [1.0, 5.41, 27.37], [3.0, 7.19, 0.0], [1.0, 9.24, 0.0], [1.0, 11.72, 1.29], [3.0, 9.78, 1.79], [3.0, 9.78, 26.86], [1.0, 11.72, 27.37], [6.99, 7.19, 0.0], [4.99, 9.24, 0.0], [4.99, 11.72, 1.29], [6.99, 9.78, 1.79], [6.99, 9.78, 26.86], [4.99, 11.72, 27.37], [-3.0, 7.87, 2.36], [-1.0, 12.31, 3.03], [-2.99, 10.37, 3.7], [-0.99, 8.48, 4.28], [-2.99, 6.58, 4.92], [-1.0, 10.99, 5.55], [-2.99, 9.08, 6.18], [-0.99, 7.17, 6.81], [-3.0, 11.59, 7.45], [-1.0, 9.68, 8.07], [-2.98, 7.78, 8.69], [-1.0, 12.18, 9.32], [-3.0, 10.29, 9.99], [-1.0, 8.39, 10.58], [-2.93, 6.46, 11.17], [-1.02, 10.9, 11.88], [-3.59, 7.28, 14.97], [-1.01, 7.08, 13.06], [-2.98, 11.76, 14.39], [-1.03, 9.65, 14.31], [-0.89, 7.32, 15.67], [-2.93, 9.43, 16.26], [-0.95, 11.18, 16.74], [-2.95, 6.77, 17.5], [-0.95, 8.66, 18.1], [-2.98, 10.55, 18.72], [-1.0, 12.41, 19.32], [-2.98, 8.0, 19.96], [-0.97, 9.88, 20.58], [-2.99, 11.77, 21.21], [-0.99, 7.34, 21.84], [-2.99, 9.23, 22.46], [-0.99, 11.12, 23.1], [-2.99, 6.69, 23.72], [-1.0, 8.57, 24.37], [-3.0, 10.44, 24.94], [-1.0, 12.37, 25.63], [-3.0, 7.9, 26.28], [1.0, 1.56, 2.36], [3.0, 6.0, 3.03], [1.0, 4.06, 3.71], [3.0, 2.16, 4.28], [1.0, 0.26, 4.92], [3.0, 4.68, 5.55], [1.0, 2.77, 6.18], [3.0, 0.86, 6.8], [1.01, 5.27, 7.45], [3.01, 3.38, 8.06], [1.01, 1.46, 8.69], [3.01, 5.86, 9.36], [1.03, 3.97, 9.99], [3.01, 2.1, 10.53], [0.97, 0.14, 11.16], [3.01, 4.58, 11.96], [1.04, 2.68, 12.5], [3.01, 0.69, 12.8], [1.01, 5.43, 14.33], [3.01, 3.31, 14.4], [1.58, 0.98, 14.94], [0.96, 3.12, 16.26], [3.0, 4.85, 16.75], [0.97, 0.47, 17.48], [3.0, 2.33, 18.03], [1.0, 4.24, 18.72], [3.0, 6.1, 19.32], [1.0, 1.68, 19.95], [3.0, 3.55, 20.57], [1.0, 5.46, 21.21], [3.0, 1.02, 21.83], [1.0, 2.91, 22.46], [3.0, 4.8, 23.1], [1.0, 0.37, 23.72], [3.0, 2.25, 24.36], [1.0, 4.13, 24.94], [3.0, 6.05, 25.63], [1.0, 1.58, 26.28], [1.0, 7.87, 2.36], [3.0, 12.31, 3.03], [1.0, 10.37, 3.71], [3.0, 8.48, 4.28], [1.0, 6.58, 4.93], [3.0, 10.99, 5.55], [1.0, 9.08, 6.19], [3.0, 7.17, 6.82], [1.0, 11.59, 7.44], [3.01, 9.68, 8.07], [1.0, 7.76, 8.71], [3.01, 12.18, 9.32], [0.99, 10.27, 9.95], [3.01, 8.37, 10.56], [1.01, 6.45, 11.27], [3.01, 10.85, 11.79], [0.99, 8.95, 12.45], [3.02, 7.08, 13.04], [1.01, 11.36, 13.77], [3.02, 9.58, 14.25], [3.0, 7.29, 15.63], [1.04, 9.32, 16.12], [3.0, 11.44, 16.44], [1.03, 6.71, 17.43], [3.0, 8.68, 18.04], [1.04, 10.55, 18.61], [3.0, 12.42, 19.27], [1.02, 7.99, 19.94], [3.0, 9.89, 20.55], [1.01, 11.77, 21.18], [3.0, 7.34, 21.84], [1.01, 9.23, 22.45], [3.0, 11.12, 23.09], [1.0, 6.69, 23.73], [3.0, 8.57, 24.37], [1.0, 10.44, 24.94], [3.0, 12.37, 25.62], [1.0, 7.9, 26.28], [5.0, 7.87, 2.36], [6.99, 12.31, 3.03], [5.0, 10.37, 3.71], [7.0, 8.48, 4.28], [5.0, 6.58, 4.93], [7.0, 10.99, 5.56], [5.0, 9.08, 6.19], [7.0, 7.18, 6.8], [5.01, 11.59, 7.44], [7.01, 9.68, 8.07], [5.01, 7.76, 8.71], [7.02, 12.18, 9.33], [5.03, 10.27, 9.95], [7.02, 8.39, 10.57], [5.01, 6.45, 11.27], [7.05, 10.91, 11.88], [5.03, 8.95, 12.44], [7.04, 7.07, 13.07], [5.02, 11.37, 13.77], [7.05, 9.65, 14.31], [6.89, 7.33, 15.68], [4.97, 9.32, 16.12], [6.96, 11.18, 16.74], [4.97, 6.71, 17.44], [6.96, 8.66, 18.1], [4.96, 10.55, 18.61], [7.0, 12.41, 19.32], [4.99, 7.99, 19.94], [6.97, 9.88, 20.58], [4.99, 11.77, 21.18], [6.99, 7.34, 21.84], [4.99, 9.23, 22.45], [6.99, 11.12, 23.1], [5.0, 6.69, 23.73], [6.99, 8.57, 24.37], [4.99, 10.44, 24.94], [6.99, 12.37, 25.63], [4.99, 7.9, 26.28], [4.98, 2.68, 12.51]]}, "run_times": ["search for forms and paths on the learned potential PET-MAD, 2 runs (175 to 177 atoms): 363 to 2,791 s each on 16 vCPUs (Intel Xeon).", "r²SCAN relaxations of forms, paths and saddles in the DFT code, 26 runs (107 to 177 atoms): 49 to 1,002 s each on 8 vCPUs (AMD EPYC, Intel Xeon).", "search for forms and paths on the learned potential PET-MAD, 13 runs (107 to 177 atoms): 2 to 695 s each on 8 vCPUs (AMD EPYC, Intel Xeon).", "r²SCAN single point, with a search for lower electronic states, in the DFT code, 17 runs (175 to 177 atoms): 103 to 272 s each on 16 vCPUs (AMD EPYC, Intel Xeon).", "PBEsol stresses of the perfect crystal, for its lattice, in the DFT code (1 atoms): 4 s on 16 vCPUs (AMD EPYC).", "PBEsol single point, with a search for lower electronic states, in the DFT code, 8 runs (175 to 177 atoms): 75 to 183 s each on 16 vCPUs (AMD EPYC, AMD EPYC 9R45, Intel Xeon).", "RPBE stresses of the perfect crystal, for its lattice, in the DFT code (1 atoms): 4 s on 16 vCPUs (AMD EPYC).", "RPBE single point, with a search for lower electronic states, in the DFT code, 8 runs (175 to 177 atoms): 99 to 358 s each on 16 vCPUs (AMD EPYC, Intel Xeon).", "r²SCAN single point, with a search for lower electronic states, in the DFT code (176 atoms): 13 s on one H200.", "PBEsol single point, with a search for lower electronic states, in the DFT code (176 atoms): 12 s on one H200.", "RPBE single point, with a search for lower electronic states, in the DFT code (176 atoms): 12 s on one H200.", "r²SCAN single point, with a search for lower electronic states, in the DFT code, 5 runs (107 to 109 atoms): 74 to 95 s each on 8 vCPUs (AMD EPYC).", "PBEsol single point, with a search for lower electronic states, in the DFT code, 5 runs (107 to 109 atoms): 36 to 44 s each on 8 vCPUs (AMD EPYC).", "RPBE single point, with a search for lower electronic states, in the DFT code, 5 runs (107 to 109 atoms): 38 to 50 s each on 8 vCPUs (AMD EPYC)."]}